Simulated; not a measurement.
{"material": "R-3c Ga₂O₃(0001) on R-3 ZnGeO₃(0001)", "family": "junctions of semiconductors and insulators", "design": {"substrate": "ZnGeO3", "film": "Ga2O3 R-3c", "fit": 1}, "method": "One abrupt interface between two stoichiometric slabs in vacuum, at 0 K, with the film strained to the substrate. Indices are on the axes of each space group's standard setting. Each crystal was relaxed beforehand in r²SCAN+rVV10 in VASP. The learned potential PET-MAD ranked its faces and endings, and with D3 chose the arrangement, and but for magnetic metals and some other magnets set the film's thinning and inner displacements and each slab's far face, which DFT holds as they are. r²SCAN+rVV10 in our DFT code (PAW, 480 eV, dipole correction) relaxed up to 6 Å on each side of the interface, and the same atoms of each slab alone, for up to three pairs of endings. The values are those of the pair with the highest work of separation less the cost of its two cuts, which is the potential's less what the bare slabs gain in DFT. Band edges are those of the unstrained bulk crystals in HSE06, plus any spin–orbit shift from r²SCAN in VASP, lined up by the atoms' potentials in each slab's middle, and followed to the interface along any field there.", "check_against_measurements": {"summary": "The valence offsets were compared with published measurements on 103 pairs, whatever face was measured, and the conduction offsets on 40, many of them derived from measured gaps. They were 0.91 and 0.93 eV off (root mean square). Half of the valence offsets were within 0.38 eV, but 19 missed by over 1 eV, and the worst by 3.9 eV. Sorted afterwards, those with a face that is said to be made neutral by a partly filled plane, or with a warning of a field, did no better than predicting no change, and those with a gap of over 6 eV were about 1.2 eV off. The work and the dipole are unchecked. About a fifth of the library was added after this comparison: most of its magnets, ordered alloys and semimetals, every crystal of over 24 atoms, and those with Pr, Nd or a noble gas.", "properties": {"valence offset": {"bar": "missed, with a mean error in a change of 0.92 eV, against a bar of 0.35 and 1.76 for predicting no change", "least_change_taken_as_resolved": "0.95 eV"}, "conduction offset": {"bar": "missed, with a mean error in a change of 0.70 eV, against a bar of 0.35 and 1.42 for predicting no change", "least_change_taken_as_resolved": "0.95 eV"}}}, "known_limit": "Our DFT code often warns that a k-mesh, which is shifted off Γ, lacks the crystal's symmetry. For 107 bulk crystals with that warning, the HSE06 gaps were within 0.1 eV of VASP's. Its effect on the slabs is untested.", "warnings": ["Nothing tests how far the two crystals would react in time, or whether this interface could be grown. Other faces, endings or oxygen contents can give very different values."], "substrate": {"formula": "ZnGeO3", "space_group": "R-3", "lattice_lengths_A": [4.965, 4.965, 13.788], "face": "(0001)", "cells_in_the_ending": 1, "outer_planes_before_relaxing": "Zn, O₃ at 0.8 Å, Ge₂ at 1.8 Å, O₃ at 2.9 Å", "on_the_relaxed_bare_face": "each element's outermost atom lies at a depth of 0.0 Å for Zn, 0.3 Å for O and 1.2 Å for Ge", "hse06_gap_eV": 4.46, "r2scan_rvv10_gap_without_spin_orbit_coupling_eV": 3.2, "spin_orbit_coupling_included": true, "bare_ionisation_energy_eV": 7.71, "bare_electron_affinity_eV": 3.24}, "film": {"formula": "Ga2O3", "space_group": "R-3c", "lattice_lengths_A": [4.985, 4.985, 13.421], "face": "(0001)", "cells_in_the_ending": 1, "outer_planes_before_relaxing": "Ga, O₃ at 0.8 Å, Ga at 1.6 Å, Ga at 2.2 Å", "on_the_relaxed_bare_face": "each element's outermost atom lies at a depth of 0.0 Å for Ga and 0.1 Å for O", "note": "The lattice lengths are the unstrained crystal's, and the bare levels the strained film's.", "hse06_gap_eV": 4.63, "r2scan_rvv10_gap_without_spin_orbit_coupling_eV": 3.53, "spin_orbit_coupling_included": true, "bare_ionisation_energy_eV": 7.9, "bare_electron_affinity_eV": 3.27}, "fit": "1 cell of Ga₂O₃(0001) on 1 of ZnGeO₃(0001), with [2-1-10] along [1-210], in 21.4 Å² and 80 atoms; the film is strained by −0.4% and −0.4% in the plane and +0.4% along its normal", "values": {"valence_offset_eV": 0.41, "conduction_offset_eV": 0.58, "work_of_separation_J_per_m2": 2.09, "shortest_distance_across_A": 2.14, "interface_dipole_eV": 0.61, "alignment": "staggered (type II), with the lower conduction edge in ZnGeO₃ and the higher valence edge in Ga₂O₃"}, "standard_errors": {}, "definitions": {"valence_offset_eV": "The film's valence edge less the substrate's.", "conduction_offset_eV": "The film's conduction edge less the substrate's.", "work_of_separation_J_per_m2": "The energy to part the interface into two relaxed slabs, with the film still strained.", "shortest_distance_across_A": "The shortest distance between an atom of the substrate and one of the film.", "interface_dipole_eV": "How far joining raises the film's levels against the substrate's, from where a common vacuum level puts them."}, "search": ["the learned potential PET-MAD, with D3's dispersion, relaxed 32 placings, and has a work of separation of 2.01 J/m² for this one", "ZnGeO₃ ends, before relaxing and in one cell of its face, in Zn, O₃ at 0.8 Å, Ge₂ at 1.8 Å, O₃ at 2.9 Å", "Ga₂O₃ ends, before relaxing and in one cell of its face, in Ga, O₃ at 0.8 Å, Ga at 1.6 Å, Ga at 2.2 Å"], "other_endings": [], "bonding": "shortest distance across 2.14 Å (O–Zn, the film's atom first); contacts within 1.17 times their covalent radii and 0.7 Å of both atoms' shortest: O–Zn 14.0 per nm² at 2.14 Å", "structure": {"cell_A": [[4.965, 0.0, 0.0], [-2.483, 4.3, 0.0], [0.0, 0.0, 48.0]], "symbols": "Zn O O O Ge Ge O O O Zn Zn O O O Ge Ge O O O Zn Zn O O O Ge Ge O O O Zn Zn O O O Ge Ge O O O Zn Ga O O O Ga Ga O O O Ga Ga O O O Ga Ga O O O Ga Ga O O O Ga Ga O O O Ga Ga O O O Ga Ga O O O Ga", "substrate_atoms": 40, "positions_from_the_learned_potential_A": [[-2.48, 4.3, 6.8], [1.58, 2.68, 7.07], [4.01, 1.6, 7.07], [1.86, 0.02, 7.07], [-0.0, 2.87, 8.03], [2.48, 1.43, 8.19], [0.87, 1.6, 9.18], [-1.53, 2.75, 9.18], [0.67, 4.25, 9.18], [2.48, 4.3, 10.0], [0.0, 2.87, 10.9], [4.11, 1.25, 11.68], [1.51, 0.12, 11.68], [1.83, 2.93, 11.68], [2.48, 1.43, 12.59], [2.48, 4.3, 12.89], [3.34, 0.19, 13.8], [0.97, 1.31, 13.8], [3.13, 2.8, 13.8], [-0.0, 2.87, 14.58], [2.48, 1.43, 15.5], [-0.86, 4.11, 16.28], [1.51, 2.99, 16.28], [-0.65, 1.5, 16.28], [0.0, 0.0, 17.19], [-0.0, 2.87, 17.49], [-1.62, 3.05, 18.39], [0.97, 4.18, 18.39], [0.65, 1.37, 18.39], [2.48, 1.43, 19.17], [-0.0, 0.0, 20.09], [1.63, 2.68, 20.87], [3.99, 1.55, 20.87], [1.83, 0.07, 20.87], [-0.0, 2.87, 21.75], [2.48, 1.43, 22.09], [0.85, 1.64, 22.98], [-1.49, 2.75, 22.98], [0.64, 4.22, 22.98], [4.96, 0.0, 23.86], [-0.0, 2.87, 41.2], [0.93, 1.37, 41.06], [3.31, 0.13, 41.06], [3.2, 2.8, 41.06], [2.48, 4.3, 40.16], [2.48, 1.43, 39.81], [1.53, 0.01, 38.81], [4.19, 1.33, 38.81], [1.72, 2.97, 38.81], [-0.01, 2.87, 37.95], [4.96, 0.0, 37.39], [-1.51, 2.87, 36.56], [0.75, 1.56, 36.56], [0.75, 4.17, 36.56], [2.48, 1.43, 35.73], [-0.01, 2.87, 35.14], [3.99, 1.43, 34.31], [1.72, 2.74, 34.31], [1.72, 0.13, 34.31], [4.96, 0.0, 33.48], [2.48, 1.43, 32.9], [3.45, 0.0, 32.07], [3.23, 3.0, 32.07], [0.75, 1.31, 32.07], [-0.01, 2.87, 31.24], [4.96, 0.0, 30.65], [1.5, 2.87, 29.83], [-0.76, 4.17, 29.83], [-0.76, 1.56, 29.83], [2.48, 1.43, 29.01], [-0.0, 2.87, 28.41], [0.97, 1.43, 27.59], [3.24, 0.13, 27.59], [3.23, 2.75, 27.59], [4.96, 0.0, 26.72], [2.48, 1.43, 26.2], [1.52, 0.01, 25.35], [4.19, 1.32, 25.35], [1.72, 2.97, 25.35], [-0.0, 2.87, 24.67]], "relaxed_positions_A": [[-2.48, 4.3, 6.8], [1.58, 2.68, 7.07], [4.01, 1.6, 7.07], [1.86, 0.02, 7.07], [-0.0, 2.87, 8.03], [2.48, 1.43, 8.19], [0.87, 1.6, 9.18], [-1.53, 2.75, 9.18], [0.67, 4.25, 9.18], [2.48, 4.3, 10.0], [0.0, 2.87, 10.9], [4.11, 1.25, 11.68], [1.51, 0.12, 11.68], [1.83, 2.93, 11.68], [2.48, 1.43, 12.59], [2.48, 4.3, 12.89], [3.34, 0.19, 13.8], [0.97, 1.31, 13.8], [3.13, 2.8, 13.8], [0.0, 2.87, 14.58], [2.48, 1.43, 15.5], [-0.86, 4.11, 16.28], [1.51, 2.99, 16.28], [-0.65, 1.5, 16.28], [0.0, 0.0, 17.19], [0.0, 2.87, 17.49], [-1.62, 3.05, 18.39], [0.97, 4.18, 18.39], [0.65, 1.37, 18.39], [2.48, 1.43, 19.17], [-0.0, 0.0, 20.1], [1.63, 2.68, 20.87], [3.98, 1.55, 20.87], [1.83, 0.07, 20.87], [-0.0, 2.87, 21.76], [2.48, 1.43, 22.1], [0.84, 1.64, 22.98], [-1.49, 2.75, 22.98], [0.64, 4.22, 22.98], [4.96, 0.0, 23.86], [-0.0, 2.87, 41.2], [0.93, 1.37, 41.06], [3.31, 0.13, 41.06], [3.2, 2.8, 41.06], [2.48, 4.3, 40.16], [2.48, 1.43, 39.81], [1.53, 0.01, 38.81], [4.19, 1.33, 38.81], [1.72, 2.97, 38.81], [-0.0, 2.87, 37.95], [4.96, 0.0, 37.39], [-1.51, 2.87, 36.55], [0.75, 1.56, 36.55], [0.75, 4.17, 36.55], [2.48, 1.43, 35.72], [-0.0, 2.87, 35.14], [3.99, 1.43, 34.31], [1.73, 2.74, 34.31], [1.72, 0.13, 34.31], [4.96, 0.0, 33.48], [2.48, 1.43, 32.9], [3.45, 0.0, 32.06], [3.23, 3.0, 32.06], [0.75, 1.31, 32.06], [-0.0, 2.87, 31.23], [4.96, 0.0, 30.65], [1.5, 2.87, 29.82], [-0.76, 4.17, 29.82], [-0.76, 1.56, 29.82], [2.48, 1.43, 29.01], [-0.0, 2.87, 28.41], [0.96, 1.43, 27.58], [3.24, 0.13, 27.58], [3.23, 2.75, 27.58], [4.96, 0.0, 26.72], [2.48, 1.43, 26.2], [1.53, 0.01, 25.35], [4.19, 1.32, 25.35], [1.72, 2.97, 25.35], [-0.0, 2.87, 24.67]], "largest_force_eV_per_A": 0.067}, "run_times": ["structure search with the learned potential PET-MAD and D3 (80 atoms): 237 s on 16 vCPUs (AMD EPYC).", "r²SCAN+rVV10 potentials and edges of a bulk crystal in our DFT code, 2 runs (10 atoms): 5 s each on 16 vCPUs (AMD EPYC).", "HSE06 band edges of a bulk crystal in our DFT code, 2 runs (10 atoms): 7 to 26 s each on 16 vCPUs (AMD EPYC, Intel Xeon).", "r²SCAN+rVV10 relaxation of a slab in our DFT code, 3 runs (40 to 80 atoms): 22 to 76 s each on 16 vCPUs (AMD EPYC).", "r²SCAN+rVV10 single point of a slab in our DFT code, 3 runs (40 to 80 atoms): 20 to 67 s each on 16 vCPUs (AMD EPYC)."]}